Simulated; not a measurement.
{"formula": "CaY2PtO6", "space_group": "P2_1/c", "property": "orbital make-up of the electronic states", "method": {"name": "r²SCAN, with Löwdin's projections of the states", "program": "our DFT code", "known_error": "In our tests on 61 crystals, our DFT code and VASP agreed within 0.05 eV on a centre and 1 point on a share nine times in ten, but another choice of orbitals often changes a share by 10 to 60% of itself, and typically moves a centre by 0.1 eV, or by 0.3 for an early metal's d and 0.7 for a metal's p."}, "notes": ["Our DFT code projects the states on free atoms' orbitals, made orthogonal by Löwdin's method, and our own script averages over energy, so counts and shares are approximate.", "A shell's centre is the mean energy of the middle 80% of its filled states, over all its element's atoms, and its marks are the means around their 10% and 90% points. Its count includes its share of the bonds, so a formally empty shell has one too.", "What a shell has below the lowest energy that is counted, as in the 2s bands of N, O and F, is left out, so its count can be short.", "Energies are from the valence-band top, and states are counted down to −12 eV. A shell may have gaps between its marks, so its centre is a mean and needn't be a level. Weight in a distant band can pull a mark far out, and the centre too.", "The shares of the highest filled and the lowest empty state are means over any states that are degenerate with them. Those within 0.3 eV can differ, since a flatter band nearby can outweigh that state.", "The rest of the states lies in shells that aren't named, such as most elements' outer s, or in no orbital, as between the atoms. Most metals' empty p shells aren't projected on, so their neighbours' counts and shares take in part of that weight.", "The empty d shell of Ca is projected on for the shares, and not for the counts.", "The d shells of Ca and Y are wide enough to take in part of the neighbours' states, so their weight in the filled states can be too high.", "These states are calculated without spin–orbit coupling, which would split Pt 5d.", "The remaining notes are on the crystal's structure and ground state.", "In our tests on compounds of Rh, Ir, Pd, Pt or Au with oxygen or a halogen, the gap in r²SCAN was typically 30 to 50% narrower than HSE06's, which may itself be too wide."], "values": {"filled_shells": {"Y 4d": {"electrons_per_atom": 1.2, "centre_eV": -3.44, "lower_mark_eV": -5.6, "upper_mark_eV": -1.4}, "Pt 5d": {"electrons_per_atom": 7.6, "centre_eV": -3.62, "lower_mark_eV": -5.8, "upper_mark_eV": -0.4}, "O 2p": {"electrons_per_atom": 5.0, "centre_eV": -3.01, "lower_mark_eV": -5.5, "upper_mark_eV": -1.1}}, "shares_within_0.3_eV_of_the_valence_band_top_percent": {"O 2p": 53, "Pt 5d": 41, "Y 4d": 2, "Ca 3d": 1, "the rest": 2}, "shares_within_0.3_eV_of_the_conduction_band_bottom_percent": {"Pt 5d": 44, "O 2p": 33, "Y 4d": 10, "Ca 3d": 4, "the rest": 9}, "shares_of_the_highest_filled_state_percent": {"O 2p": 58, "Pt 5d": 39, "Y 4d": 1, "the rest": 2}, "shares_of_the_lowest_empty_state_percent": {"Pt 5d": 43, "O 2p": 29, "Y 4d": 12, "Ca 3d": 4, "the rest": 11}}, "structure": {"cell": {"a": 5.464, "b": 5.833, "c": 9.645, "beta": 124.56}, "sites": [["Ca", "2a", 0, 0, 0], ["Y", "4e", 0.2663, 0.0662, 0.7436], ["Pt", "2d", 0.5, 0, 0.5], ["O", "4e", 0.1279, 0.0734, 0.2694], ["O", "4e", 0.2555, 0.6775, 0.0589], ["O", "4e", 0.4121, 0.2095, 0.0812]], "relaxed_in": "r²SCAN", "starting_structure": "a guess, made by putting other elements into a known structure and scaling its cell"}, "ground_state": {"method": "r²SCAN", "program": "our DFT code", "energy_above_hull_meV_per_atom": 67, "magnetic_order": "none"}, "run_times": {"this_property": ["Our DFT code, r²SCAN single point with density of states, 2 runs (20 atoms, 100 k-points, 700-point k-mesh for the density of states): 35 to 41 s each on 16 vCPUs (AMD EPYC).", "Of these, the runs added for the analysis of the shells (methods run: r²SCAN) used 9.3 vCPU-minutes.", "Of these, the runs added for the analysis of the band edges (methods run: r²SCAN) used 11 vCPU-minutes.", "A calculation may also rest on runs that weren't added for it."]}}